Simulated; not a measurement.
{"subject": "Segregation of Mo to the Σ9 (114)[1-10] symmetric tilt boundary of Rh (fcc)", "series": ["Guests at the Σ9 (114)[1-10] symmetric tilt boundary of Rh (fcc), in which the guest changes", "Mo at the grain boundaries of Rh (fcc), in which the boundary changes", "Mo at the Σ9 (114)[1-10] symmetric tilt boundary of fcc metals, in which the host changes"], "method": "Plane-wave PAW r²SCAN, at a cutoff of 450 eV, with no spin–orbit coupling, zero-point energy or entropy. The periodic cell has 216 sites and one guest for every 1.23 nm² of the boundary, 10.7 Å from its images. Its size is fixed, and its second boundary, whose atoms are held, is 12.3 Å away. The learned potential PET-MAD proposed forms at the boundary from 23 starts. r²SCAN relaxed 7 of those forms, mostly the likeliest to be lowest. The perfect crystal, in a cell of 108 sites, was searched likewise. The starts had the guest both on sites and in holes, and an atom that it replaces goes to the perfect crystal. A guest beside a vacancy wasn't tried, and a large one may lie lower there. Relaxations ran to 0.015 eV/Å, looser than the program's default, on 4 k-points with a Gaussian smearing of 0.25 eV. Each energy is a single point on 20 k-points, at a smearing of 0.15 eV, with a search for lower electronic states, extrapolated to no smearing. In those the program solves a few k-points and interpolates to the rest, which isn't its default, and the search's trials take a coarser mesh. The other cells' meshes are about as dense. The other methods are such single points on r²SCAN's lowest structures, scaled to their own volume of Rh: PBEsol (360 eV, lengths × 0.9943) and RPBE (360 eV, lengths × 1.0142). Neighbours are an element's atoms up to 1.25 times as far as its nearest. A segregation energy is a form's energy less that of the guest's lowest form in the perfect crystal, so a negative one means that the boundary binds it. Whether the guest would dissolve or precipitate isn't tested.", "known_errors": "In our tests on 14 cases in metals, twice the area moved the lowest segregation energy by 0.04 eV on average (6% of the mean size, and at most 0.20 eV), and the change in the work of separation by 0.05 eV on average (5% of the mean size, and at most 0.39 eV). Harder searches on other potentials found a form over 0.05 eV lower, in the bulk or at the boundary, in none of 40 random cases, and on the faces in 1 of 40.", "lab_check": "This sort missed its lab check, of segregation energies in metals. Differences between guests' enthalpies in one metal were off by 0.43 eV, or 139% of their measured size. The median of three of our higher-energy boundaries stood for a polycrystal. Ours is the lowest site's energy at 0 K, while a measurement is made hot, and averages over many sites.", "clean_boundary": {"method": "r²SCAN", "crystal": "fcc", "sigma": 9, "disorientation_deg": 38.94, "energy_J_m2": 1.258, "excess_volume_A": 0.16, "work_of_separation_J_m2": 4.35, "roomiest_hole_radius_A": 2.01, "roomiest_hole_radius_in_the_bulk_A": 1.9, "repeat_in_coincidence_cells": 1, "found_by": "A search of 1,774 trials on interatomic potentials, ranked by the learned PET-MAD, varied the grains' slide, the boundary's number of atoms and its repeat, at the crystal's composition. r²SCAN relaxed the lowest candidates, and this is the lowest of those that ended soundly, or the simplest that ties with it. Another form lies within 3% of its energy."}, "in_the_perfect_crystal": [{"form": "in place of Rh", "r²SCAN": {"site_without_the_guest": {"neighbours": "12 Rh at a mean 2.69 Å", "Voronoi_volume_A3": 13.7}, "guest_to_neighbours_A": {"Rh": [2.67, 2.67, 2.67, 2.67, 2.67, 2.67, 2.67, 2.67, 2.67, 2.67, 2.67, 2.67]}, "guest_Voronoi_volume_A3": 13.5, "largest_move_of_the_host_A": 0.03, "guest_Bader_charge_e": 1.08}}], "at_the_boundary": [{"form": "in place of Rh, 1.1 Å from the plane", "such_places_per_nm2": 6.53, "r²SCAN": {"site_without_the_guest": {"neighbours": "12 Rh at a mean 2.72 Å", "Voronoi_volume_A3": 14.1}, "guest_to_neighbours_A": {"Rh": [2.55, 2.57, 2.57, 2.66, 2.67, 2.68, 2.68, 2.78, 2.78, 2.82, 2.85, 2.85]}, "guest_Voronoi_volume_A3": 13.9, "largest_move_of_the_host_A": 0.07, "guest_Bader_charge_e": 1.08, "segregation_energy_eV": -0.22}}, {"form": "in place of Rh, 3.4 Å from the plane", "such_places_per_nm2": 6.53, "r²SCAN": {"site_without_the_guest": {"neighbours": "12 Rh at a mean 2.69 Å", "Voronoi_volume_A3": 13.7}, "guest_to_neighbours_A": {"Rh": [2.64, 2.64, 2.65, 2.65, 2.66, 2.66, 2.67, 2.67, 2.68, 2.7, 2.7, 2.77]}, "guest_Voronoi_volume_A3": 13.5, "largest_move_of_the_host_A": 0.05, "guest_Bader_charge_e": 1.08, "segregation_energy_eV": -0.1}}, {"form": "in place of Rh, 2.2 Å from the plane (the roomiest site)", "such_places_per_nm2": 6.53, "r²SCAN": {"site_without_the_guest": {"neighbours": "13 Rh at a mean 2.81 Å", "Voronoi_volume_A3": 15.2}, "guest_to_neighbours_A": {"Rh": [2.63, 2.63, 2.74, 2.76, 2.78, 2.78, 2.81, 2.81, 2.82, 2.82, 2.83, 2.83, 3.0]}, "guest_Voronoi_volume_A3": 14.8, "largest_move_of_the_host_A": 0.06, "guest_Bader_charge_e": 1.06, "segregation_energy_eV": -0.07}}, {"form": "in place of Rh, on the plane", "such_places_per_nm2": 6.53, "r²SCAN": {"site_without_the_guest": {"neighbours": "12 Rh at a mean 2.71 Å", "Voronoi_volume_A3": 14.0}, "guest_to_neighbours_A": {"Rh": [2.57, 2.57, 2.61, 2.61, 2.66, 2.66, 2.67, 2.67, 2.8, 2.8, 2.8, 2.8]}, "guest_Voronoi_volume_A3": 13.6, "largest_move_of_the_host_A": 0.06, "guest_Bader_charge_e": 1.07, "segregation_energy_eV": -0.04}}, {"form": "in place of Rh, 0.7 Å from the plane", "such_places_per_nm2": 6.53, "r²SCAN": {"site_without_the_guest": {"neighbours": "11 Rh at a mean 2.67 Å", "Voronoi_volume_A3": 13.9}, "guest_to_neighbours_A": {"Rh": [2.55, 2.55, 2.57, 2.61, 2.63, 2.63, 2.68, 2.68, 2.68, 2.68, 2.93]}, "guest_Voronoi_volume_A3": 13.7, "largest_move_of_the_host_A": 0.06, "guest_Bader_charge_e": 1.08, "segregation_energy_eV": -0.03}}, {"form": "in place of Rh, 2.2 Å from the plane", "such_places_per_nm2": 6.53, "r²SCAN": {"site_without_the_guest": {"neighbours": "11 Rh at a mean 2.65 Å", "Voronoi_volume_A3": 13.7}, "guest_to_neighbours_A": {"Rh": [2.57, 2.6, 2.63, 2.63, 2.63, 2.63, 2.63, 2.65, 2.66, 2.67, 2.67]}, "guest_Voronoi_volume_A3": 13.5, "largest_move_of_the_host_A": 0.03, "guest_Bader_charge_e": 1.09, "segregation_energy_eV": 0.02}}, {"form": "in place of Rh, 3.2 Å from the plane (the tightest site)", "such_places_per_nm2": 6.53, "r²SCAN": {"site_without_the_guest": {"neighbours": "11 Rh at a mean 2.64 Å", "Voronoi_volume_A3": 13.6}, "guest_to_neighbours_A": {"Rh": [2.55, 2.58, 2.59, 2.59, 2.6, 2.61, 2.65, 2.65, 2.68, 2.68, 2.7]}, "guest_Voronoi_volume_A3": 13.4, "largest_move_of_the_host_A": 0.05, "guest_Bader_charge_e": 1.08, "segregation_energy_eV": 0.18}}], "lowest_form": {"segregation_energy_eV": {"r²SCAN": -0.22, "PBEsol": -0.21, "RPBE": -0.17}, "agreement": "The methods agree on the sign. In r²SCAN, PBEsol and RPBE the boundary binds the guest. They span 0.05 eV, or 23% of the largest."}, "cohesion": {"method": "The cell is parted at the weakest cut that was found for the clean boundary (others may be as weak) by 13 Å of vacuum, with a dipole correction, and relaxed. The change in the work of separation is the guest's energy on the faces less that in its lowest form at the boundary (Rice and Wang's measure), so a positive one strengthens it and a negative one embrittles it. This is ideal brittle parting, with no plasticity, and it matters only as far as the guest gathers there. r²SCAN relaxed 3 of the potential's forms on the faces.", "lab_check": "This sort passed its lab check, of the sign of a guest's effect on cohesion in metals. Most of those measurements are loose, and the size of the change is unchecked.", "doubts": ["Some of these results are doubtful; see the notes after them."], "with_the_guest_in_its_lowest_form_on_or_just_under_either_face": {"form": "in place of Rh, 2.0 Å beneath the outermost plane of a face", "r²SCAN": {"site_without_the_guest": {"neighbours": "12 Rh at a mean 2.68 Å", "Voronoi_volume_A3": 13.6}, "guest_to_neighbours_A": {"Rh": [2.5, 2.5, 2.65, 2.66, 2.66, 2.66, 2.66, 2.72, 2.73, 2.73, 2.78, 2.78]}, "guest_Voronoi_volume_A3": 13.4, "largest_move_of_the_host_A": 0.08, "guest_Bader_charge_e": 1.15, "change_in_work_function_eV": -0.05, "segregation_energy_eV": -0.47}, "change_in_work_of_separation_eV_per_guest": {"r²SCAN": -0.25, "PBEsol": -0.26, "RPBE": -0.27}, "at_this_coverage": {"r²SCAN": {"J_m2": -0.03, "percent_of_the_clean_work": -0.8}}, "agreement": "The methods agree on the sign. In r²SCAN, PBEsol and RPBE it lowers the work of separation of the boundary. They span 0.02 eV, or 7% of the largest."}, "with_the_guest_left_where_that_cut_finds_it": "the same form", "notes_on_the_results": {"doubts": ["In r²SCAN, on the faces, the cell without the guest is magnetic, which may be an artefact.", "So its faces are metastable, and the value of a guest that disturbs them is unsure by up to about 0.5 eV."]}}, "structure": {"about": "The lowest form at the boundary, relaxed in r²SCAN, in Å, from the guest outwards. The boundary is normal to z.", "cell": [[10.75, 0.0, 0.0], [5.375, 11.402, 0.0], [0.0, 0.0, 24.504]], "atoms": "Mo 0.00 0.00 0.00; Rh 0.00 -2.27 -1.16; Rh 1.37 1.36 1.70; Rh -1.37 1.36 1.70; Rh -1.33 -0.29 -2.29; Rh 1.33 -0.29 -2.29; Rh -2.68 -0.03 -0.02; Rh 2.68 -0.03 -0.02; Rh -1.34 2.17 -1.11; Rh 1.34 2.17 -1.11; Rh 0.00 -0.70 2.73; Rh -1.34 -2.24 1.13; Rh 1.34 -2.24 1.13; Rh 0.00 3.50 1.00; Rh -2.68 -2.31 -1.19; Rh 2.69 -2.31 -1.19; Rh -2.69 -0.74 2.77; Rh 2.69 -0.74 2.77; Rh 0.00 1.59 -3.60; Rh 0.00 -4.37 0.38; Rh -2.69 3.50 1.00; Rh 2.69 3.50 1.00; Rh -1.34 0.98 4.25; Rh 1.34 0.98 4.25; Rh 4.04 1.36 1.69; Rh -4.04 1.36 1.69; Rh -1.34 -2.84 -3.38; Rh 1.34 -2.84 -3.38; Rh 0.00 -0.90 -4.57; Rh -4.03 -0.31 -2.32; Rh 4.03 -0.31 -2.32; Rh -4.03 2.19 -1.17; Rh 4.03 2.19 -1.17; Rh -4.03 -2.24 1.12; Rh 4.03 -2.24 1.12; Rh -2.68 1.59 -3.59; Rh 2.69 1.59 -3.59; Rh 0.00 -3.47 3.28; Rh 0.00 4.04 -2.78; Rh -1.34 3.43 3.30; Rh 1.34 3.43 3.30; Rh -2.69 -4.38 0.37; Rh 2.69 -4.38 0.37; Rh -1.34 4.93 -0.69; Rh 1.35 4.93 -0.69; Rh 0.00 -4.78 -2.17; Rh -1.34 -1.63 4.89; Rh 1.34 -1.63 4.89; Rh -5.37 -0.03 -0.02; Rh -2.70 -0.91 -4.59; Rh 2.70 -0.91 -4.59; Rh -2.69 -3.49 3.30; Rh 2.69 -3.49 3.30; Rh -2.69 4.06 -2.81; Rh 2.69 4.06 -2.81; Rh -2.69 -4.75 -2.16; Rh 2.69 -4.75 -2.16; Rh -4.03 0.98 4.24; Rh 4.03 0.98 4.24; Rh -5.37 -2.31 -1.19; Rh -4.03 -2.85 -3.39; Rh 4.03 -2.85 -3.39; Rh -5.37 -0.74 2.77; Rh -1.34 0.99 -5.87; Rh 1.35 0.99 -5.87; Rh 0.00 2.87 5.50; Rh -1.34 -5.68 2.14; Rh 1.35 -5.68 2.14; Rh 4.03 3.42 3.30; Rh -1.34 3.46 -5.07; Rh 1.34 3.46 -5.07; Rh 0.00 0.25 6.38; Rh 4.03 4.94 -0.69; Rh 5.37 3.50 1.00; Rh -4.03 -1.63 4.89; Rh 4.03 -1.63 4.89; Rh 0.00 -3.56 -5.57; Rh 5.38 1.59 -3.59; Rh -2.69 2.87 5.50; Rh 2.69 2.87 5.50; Rh 2.69 0.25 6.37; Rh -2.69 0.25 6.37; Rh -5.37 -4.37 0.38; Rh 0.00 5.43 4.44; Rh -1.34 -5.46 -4.29; Rh 1.35 -5.46 -4.29; Rh -1.34 -1.62 -6.76; Rh 1.34 -1.62 -6.76; Rh -5.37 -0.91 -4.57; Rh -2.69 -3.56 -5.58; Rh 2.69 -3.56 -5.58; Rh 1.34 -4.09 5.71; Rh -1.34 -4.09 5.71; Rh -4.03 1.00 -5.87; Rh 4.03 1.00 -5.87; Rh -5.37 -3.48 3.28; Rh 5.38 4.04 -2.80; Rh -4.03 -5.68 2.14; Rh 4.03 3.47 -5.08; Rh -5.37 -4.75 -2.15; Rh -2.69 5.42 4.43; Rh 2.69 5.42 4.43; Rh 0.00 -2.22 7.18; Rh 0.00 2.89 -7.36; Rh -2.69 -2.22 7.18; Rh 2.69 -2.22 7.18; Rh 0.00 0.28 -8.00; Rh -4.03 -5.46 -4.28; Rh -4.03 -1.61 -6.76; Rh 4.03 -1.61 -6.76; Rh -1.34 2.15 7.68; Rh 1.34 2.15 7.68; Rh -4.03 -4.09 5.71; Rh 5.38 2.87 5.50; Rh 6.72 3.42 3.30; Rh 5.38 0.26 6.37; Rh -1.34 4.81 6.68; Rh 1.35 4.81 6.68; Rh -2.69 2.89 -7.36; Rh 2.69 2.89 -7.36; Rh 6.72 4.94 -0.69; Rh -2.69 0.28 -8.00; Rh 2.69 0.28 -8.00; Rh 0.00 5.34 -6.55; Rh -5.37 -3.56 -5.58; Rh -1.34 -0.35 8.65; Rh 1.35 -0.35 8.65; Rh 5.38 5.42 4.43; Rh -2.69 5.34 -6.56; Rh 2.69 5.34 -6.56; Rh -4.03 2.15 7.68; Rh 4.03 2.15 7.68; Rh -1.34 -4.16 -7.83; Rh 1.34 -4.16 -7.83; Rh -6.72 -5.68 2.14; Rh 6.72 3.47 -5.08; Rh 4.03 4.81 6.68; Rh 0.00 -2.15 -8.96; Rh -5.37 -2.21 7.18; Rh 0.00 -4.69 7.98; Rh -4.03 -0.34 8.65; Rh 4.03 -0.34 8.65; Rh 5.38 2.89 -7.36; Rh 2.69 -2.15 -8.96; Rh -2.69 -2.15 -8.96; Rh -2.69 -4.69 7.98; Rh 2.69 -4.69 7.98; Rh 5.38 0.29 -8.00; Rh -6.72 -5.46 -4.28; Rh -6.72 -4.09 5.71; Rh -4.03 -4.16 -7.83; Rh 0.00 4.09 8.86; Rh -1.34 2.00 -9.47; Rh 1.34 2.00 -9.47; Rh 1.34 -2.80 9.46; Rh -1.34 -2.80 9.46; Rh 5.38 5.35 -6.56; Rh 0.00 1.55 9.93; Rh -2.69 4.09 8.86; Rh 2.69 4.09 8.86; Rh 1.34 4.74 -8.98; Rh -1.34 4.74 -8.98; Rh -2.69 1.55 9.93; Rh 2.69 1.55 9.93; Rh -4.03 2.00 -9.47; Rh 4.03 2.00 -9.47; Rh 0.00 -0.09 -10.54; Rh 6.72 4.81 6.68; Rh 4.03 -2.80 9.46; Rh -4.03 -2.80 9.46; Rh -5.37 -2.15 -8.95; Rh -5.37 -4.69 7.98; Rh -2.69 -0.09 -10.54; Rh 2.69 -0.09 -10.54; Rh 4.03 4.75 -8.98; Rh 0.00 -4.45 -10.12; Rh 0.00 -0.95 11.08; Rh -6.72 -4.16 -7.83; Rh 5.38 4.09 8.86; Rh -2.69 -4.45 -10.12; Rh 2.69 -4.45 -10.12; Rh 5.38 1.55 9.93; Rh -2.69 -0.95 11.08; Rh 2.69 -0.95 11.08; Rh 1.34 -5.41 10.11; Rh -1.34 -5.41 10.11; Rh -1.34 -2.23 -11.27; Rh 1.35 -2.23 -11.27; Rh 0.00 3.47 -11.14; Rh -1.34 3.55 11.06; Rh 1.34 3.55 11.06; Rh -5.37 -0.09 -10.54; Rh -2.69 3.47 -11.14; Rh 2.69 3.47 -11.14; Rh -4.03 -5.41 10.11; Rh 0.00 -3.70 11.58; Rh -4.03 -2.23 -11.27; Rh 4.03 -2.23 -11.27; Rh 6.72 4.75 -8.98; Rh -5.37 -4.45 -10.12; Rh 4.03 3.55 11.06; Rh -5.37 -0.95 11.08; Rh -1.34 1.25 12.22; Rh 1.34 1.25 12.22; Rh -2.69 -3.70 11.58; Rh 2.69 -3.70 11.58; Rh 5.38 3.47 -11.14; Rh -4.03 1.25 12.22; Rh 4.03 1.25 12.22; Rh -1.34 5.61 -11.86; Rh 1.34 5.61 -11.86; Rh -5.37 -3.70 11.58; Rh -6.72 -5.41 10.11; Rh 6.72 3.55 11.06; Rh 4.03 5.61 -11.86; Rh 6.72 5.61 -11.86"}, "run_times": ["relaxations with the learned potential PET-MAD, which propose the guest's sites, 3 runs (108 to 216 atoms): 95 to 434 s each on 16 vCPUs (AMD EPYC).", "r²SCAN relaxation, 4 runs (108 to 109 atoms): 100 to 398 s each on 8 vCPUs (AMD EPYC).", "r²SCAN single point, with a search for lower electronic states, in the DFT code, 2 runs (108 to 216 atoms): 33 to 295 s each on one H200.", "r²SCAN single point, with a search for lower electronic states, in the DFT code (108 atoms): 361 s on 16 vCPUs (AMD EPYC).", "PBEsol stresses of the perfect crystal, for its lattice, in the DFT code (1 atoms): 6 s on 16 vCPUs (AMD EPYC).", "PBEsol single point, with a search for lower electronic states, in the DFT code, 2 runs (108 atoms): 144 to 250 s each on 8 vCPUs (AMD EPYC).", "RPBE stresses of the perfect crystal, for its lattice, in the DFT code (1 atoms): 5 s on 16 vCPUs (AMD EPYC).", "RPBE single point, with a search for lower electronic states, in the DFT code, 2 runs (108 atoms): 247 to 373 s each on 8 vCPUs (AMD EPYC).", "r²SCAN relaxation, 9 runs (216 atoms): 214 to 568 s each on 16 vCPUs (AMD EPYC, Intel Xeon).", "r²SCAN single point, with a search for lower electronic states, in the DFT code, 8 runs (216 atoms): 1,016 to 1,585 s each on 32 vCPUs (AMD EPYC, Intel Xeon).", "PBEsol single point, with a search for lower electronic states, in the DFT code, 2 runs (216 atoms): 35 to 59 s each on one H100.", "PBEsol single point, with a search for lower electronic states, in the DFT code, 2 runs (216 atoms): 39 to 53 s each on one H200.", "RPBE single point, with a search for lower electronic states, in the DFT code, 2 runs (216 atoms): 38 to 58 s each on one H100.", "RPBE single point, with a search for lower electronic states, in the DFT code, 2 runs (216 atoms): 44 to 57 s each on one H200.", "r²SCAN relaxation (216 atoms): 58 s on one H200.", "r²SCAN relaxation, 4 runs (216 atoms): 1,118 to 3,053 s each on 32 vCPUs (AMD EPYC, Intel Xeon).", "r²SCAN single point, with a search for lower electronic states, in the DFT code, 2 runs (216 atoms): 320 to 336 s each on one H100."]}